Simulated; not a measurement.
{"formula": "Mn3Ta2Se8", "space_group": "Pbam", "property": "Bader charges", "method": {"name": "r²SCAN, with Bader's analysis of the density", "program": "our DFT code", "known_error": "In our tests on over 100 crystals, our DFT code's and VASP's mean charges of an element differed by 0.01 e in the median, and by about 0.3 e at most, in perchlorates, where our DFT code's match a calculation with all the electrons."}, "notes": ["Sites are numbered by element in the order of the structure's list, and are given only where an element's atoms differ by 0.05 e or more.", "A Bader charge is not an oxidation state: in a salt it's usually smaller, and in an alloy it also counts how the atoms share the space.", "Our own script averages the atoms' charges, and gives any maximum of the density on a bond between two like atoms of a non-metal or metalloid to those atoms.", "Electrons between the atoms, as in an electride, count as an atom's unless the density has a maximum there.", "The values leave out spin–orbit coupling.", "The remaining notes are on the crystal's structure and ground state.", "Without a U, r²SCAN can turn an insulating sulfide or selenide with moments into a metal, as r²SCAN did GaV₄S₈ in our tests, though most such metals had no gap in HSE06 either.", "r²SCAN can give a metal moments that are too large, or that the real one lacks, and can choose the wrong order."], "values": {"mean_charges_e": {"Mn": 0.94, "Ta": 1.63, "Se": -0.76}, "charges_of_unlike_sites_e": {"Mn1": 0.88, "Mn2": 0.97, "Se1": -0.87, "Se2": -0.77, "Se3": -0.69, "Se4": -0.7}, "mean_basin_volumes_Å3": {"Mn": 12.3, "Ta": 13.9, "Se": 29.5}}, "structure": {"cell": {"a": 11.19, "b": 15.518, "c": 3.484}, "sites": [["Mn", "2a", 0, 0, 0], ["Mn", "4g", 0.1487, 0.2746, 0], ["Ta", "4h", 0.1852, 0.8799, 0.5], ["Se", "4g", 0.0177, 0.8441, 0], ["Se", "4g", 0.2156, 1.0026, 0], ["Se", "4h", 0.0806, 0.3733, 0.5], ["Se", "4h", 0.2232, 0.714, 0.5]], "relaxed_in": "r²SCAN", "starting_structure": "a guess, made by putting other elements into another crystal's structure, and relaxing or resizing it with learned potentials"}, "ground_state": {"method": "r²SCAN", "program": "our DFT code", "energy_above_hull_meV_per_atom": 63, "magnetic_order": "ferrimagnetic"}, "run_times": {"this_property": ["Our DFT code, r²SCAN single point with Bader charges (26 atoms, 168 k-points, spin-polarised): 3.3 min on 16 vCPUs (AMD EPYC)."]}}